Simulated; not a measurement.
{"material": "Pa-3 MgTe₂(110) on P-4m2 AlInP₂(100) [zincblende (110)]", "family": "junctions of semiconductors and insulators", "design": {"substrate": "AlInP2", "film": "MgTe2", "fit": 1}, "method": "One abrupt interface between two stoichiometric slabs in vacuum, at 0 K, with the film strained to the substrate. Indices are on the axes of each space group's standard setting. Each crystal was relaxed beforehand in r²SCAN+rVV10 in VASP. The learned potential PET-MAD ranked its faces and endings, and with D3 chose the arrangement, and but for magnetic metals and some other magnets set the film's thinning and inner displacements and each slab's far face, which DFT holds as they are. r²SCAN+rVV10 in our DFT code (PAW, 480 eV, dipole correction) relaxed up to 6 Å on each side of the interface, and the same atoms of each slab alone, for up to three pairs of endings. The values are those of the pair with the highest work of separation less the cost of its two cuts, which is the potential's less what the bare slabs gain in DFT. Band edges are those of the unstrained bulk crystals in HSE06, plus any spin–orbit shift from r²SCAN in VASP, lined up by the atoms' potentials in each slab's middle, and followed to the interface along any field there.", "check_against_measurements": {"summary": "The valence offsets were compared with published measurements on 103 pairs, whatever face was measured, and the conduction offsets on 40, many of them derived from measured gaps. They were 0.91 and 0.93 eV off (root mean square). Half of the valence offsets were within 0.38 eV, but 19 missed by over 1 eV, and the worst by 3.9 eV. Sorted afterwards, those with a face that is said to be made neutral by a partly filled plane, or with a warning of a field, did no better than predicting no change, and those with a gap of over 6 eV were about 1.2 eV off. The work and the dipole are unchecked. About a fifth of the library was added after this comparison: most of its magnets, ordered alloys and semimetals, every crystal of over 24 atoms, and those with Pr, Nd or a noble gas.", "properties": {"valence offset": {"bar": "missed, with a mean error in a change of 0.92 eV, against a bar of 0.35 and 1.76 for predicting no change", "least_change_taken_as_resolved": "0.95 eV"}, "conduction offset": {"bar": "missed, with a mean error in a change of 0.70 eV, against a bar of 0.35 and 1.42 for predicting no change", "least_change_taken_as_resolved": "0.95 eV"}}}, "warnings": ["Under this face, AlInP₂'s ordered cell has planes with unlike shares of In and Al, where a random alloy's are alike. So its bare levels and the values belong to this ordering and ending, and needn't be the alloy's.", "AlInP₂ is a small ordered cell, which stands for a crystal whose mixed atoms are usually disordered. Its gap and band edges may differ from a random one's by a few tenths of an eV.", "Nothing tests how far the two crystals would react in time, or whether this interface could be grown. Other faces, endings or oxygen contents can give very different values."], "caution": "Some of these results are doubtful; see the notes after them.", "substrate": {"formula": "AlInP2", "space_group": "P-4m2", "lattice_lengths_A": [4.0, 4.0, 5.688], "face": "(100)", "cells_in_the_ending": 1, "outer_planes_before_relaxing": "AlP, InP at 2.0 Å", "on_the_relaxed_bare_face": "each element's outermost atom lies at a depth of 0.0 Å for P, 0.7 Å for Al and 2.1 Å for In", "hse06_gap_eV": 2.19, "r2scan_rvv10_gap_without_spin_orbit_coupling_eV": 1.84, "spin_orbit_coupling_included": true, "bare_ionisation_energy_eV": 5.94, "bare_electron_affinity_eV": 3.76}, "film": {"formula": "MgTe2", "space_group": "Pa-3", "lattice_lengths_A": [7.043, 7.043, 7.043], "face": "(110)", "cells_in_the_ending": 1, "outer_planes_before_relaxing": "Te, Mg₂Te₂ at 1.1 Å, Te₂ at 2.4 Å (the cut goes through a plane of Te₂, and leaves it partly filled, with Te)", "on_the_relaxed_bare_face": "each element's outermost atom lies at a depth of 0.0 Å for Te and 1.5 Å for Mg", "note": "The lattice lengths are the unstrained crystal's, and the bare levels the strained film's.", "hse06_gap_eV": 1.74, "r2scan_rvv10_gap_without_spin_orbit_coupling_eV": 1.33, "spin_orbit_coupling_included": true, "bare_ionisation_energy_eV": 5.39, "bare_electron_affinity_eV": 3.64}, "fit": "1 cell of MgTe₂(110) on 3 of AlInP₂(100), with [001] along [011], in 68.2 Å² and 114 atoms; the film is strained by −1.1% and −1.6% in the plane and +1.0% along its normal", "values": {"valence_offset_eV": 0.15, "conduction_offset_eV": -0.29, "work_of_separation_J_per_m2": 0.68, "shortest_distance_across_A": 2.66, "interface_dipole_eV": -0.4, "alignment": "straddling (type I), with the lower conduction edge in MgTe₂ and the higher valence edge in MgTe₂"}, "standard_errors": {}, "definitions": {"valence_offset_eV": "The film's valence edge less the substrate's.", "conduction_offset_eV": "The film's conduction edge less the substrate's.", "work_of_separation_J_per_m2": "The energy to part the interface into two relaxed slabs, with the film still strained.", "shortest_distance_across_A": "The shortest distance between an atom of the substrate and one of the film.", "interface_dipole_eV": "How far joining raises the film's levels against the substrate's, from where a common vacuum level puts them."}, "search": ["the learned potential PET-MAD, with D3's dispersion, relaxed 32 placings of 2 pairs of endings, and has a work of separation of 0.65 J/m² for this one", "AlInP₂ ends, before relaxing and in one cell of its face, in AlP, InP at 2.0 Å", "MgTe₂ ends, before relaxing and in one cell of its face, in Te, Mg₂Te₂ at 1.1 Å, Te₂ at 2.4 Å (the cut goes through a plane of Te₂, and leaves it partly filled, with Te)", "AlInP₂'s indices are on its ordered cell's axes, and its (100) is the (110) face of its parent zincblende"], "other_endings": ["in the same DFT with AlInP₂ ending in InP, AlP at 2.0 Å, which ranks 0.10 J/m² behind: valence offset +0.11 eV, conduction offset −0.33 eV, dipole −0.28 eV and work of separation 0.57 J/m², with a bare ionisation energy of 5.78 eV for AlInP₂ and Mg–P nearest across (its joined cell's furthest atom, of In, moved 0.59 Å)"], "bonding": "shortest distance across 2.66 Å (Mg–P, the film's atom first); contacts within 1.17 times their covalent radii and 0.7 Å of both atoms' shortest: Mg–P 2.9 per nm² at 2.66–2.74 Å, Te–Al 2.9 per nm² at 2.69–2.73 Å", "structure": {"cell_A": [[4.0, 5.688, 0.0], [-7.999, 5.688, 0.0], [0.0, 0.0, 56.0]], "symbols": "In P Al P In P Al P In P Al P In P Al P In P Al P In P Al P In P Al P In P Al P In P Al P In P Al P In P Al P In P Al P In P Al P In P Al P In P Al P Te Mg Mg Te Te Te Te Mg Mg Te Te Te Te Mg Mg Te Te Te Te Mg Mg Te Te Te Te Mg Mg Te Te Te Te Mg Mg Te Te Te Te Mg Mg Te Te Te Te Mg Mg Te Te Te Te Mg Mg Te Te Te", "substrate_atoms": 60, "positions_from_the_learned_potential_A": [[-4.01, 5.27, 7.48], [-2.0, 9.63, 6.9], [-2.0, 8.51, 8.99], [-4.0, 7.22, 9.03], [-4.0, 5.67, 11.07], [-2.0, 9.79, 11.03], [-2.0, 8.53, 13.04], [-4.0, 7.24, 13.04], [-4.0, 5.69, 15.04], [-2.0, 9.83, 15.04], [-2.0, 8.53, 17.04], [-4.0, 7.24, 17.04], [-4.0, 5.69, 19.04], [-2.0, 9.83, 19.04], [-2.02, 8.51, 21.03], [-4.01, 7.2, 21.08], [-4.06, 5.64, 23.12], [-2.06, 9.78, 23.05], [-2.05, 8.33, 24.93], [-4.04, 7.0, 25.25], [-4.01, 10.95, 7.48], [1.99, 3.94, 6.9], [-6.0, 8.51, 8.99], [-0.0, 1.53, 9.03], [-4.0, 11.36, 11.07], [2.0, 4.11, 11.03], [-6.0, 8.53, 13.04], [0.0, 1.55, 13.04], [0.0, 0.0, 15.04], [2.0, 4.14, 15.04], [-6.0, 8.53, 17.04], [0.0, 1.55, 17.04], [0.0, 0.0, 19.04], [2.0, 4.14, 19.04], [-5.99, 8.52, 21.01], [0.0, 1.53, 21.09], [3.99, 5.68, 23.13], [2.01, 4.12, 22.98], [-5.93, 8.38, 24.86], [-0.02, 1.55, 25.24], [-0.01, 5.27, 7.48], [-2.0, 3.94, 6.9], [-2.0, 2.82, 8.99], [-0.0, 7.22, 9.03], [0.0, 5.67, 11.07], [-2.0, 4.11, 11.03], [-2.0, 2.84, 13.04], [0.0, 7.24, 13.04], [0.0, 5.69, 15.04], [-2.0, 4.14, 15.04], [-2.0, 2.84, 17.04], [0.0, 7.24, 17.04], [0.0, 5.69, 19.04], [-2.0, 4.14, 19.04], [-1.99, 2.84, 21.0], [0.01, 7.25, 21.04], [0.07, 5.77, 23.12], [-1.96, 4.25, 22.91], [-2.0, 2.59, 24.5], [0.05, 7.28, 25.14], [2.62, 6.2, 49.1], [-4.0, 5.13, 47.48], [0.01, 2.37, 47.54], [-1.64, 6.74, 47.95], [-2.43, 9.41, 48.05], [1.66, 4.67, 46.99], [-2.43, 3.08, 46.43], [-3.93, 9.54, 45.51], [-0.1, 6.58, 45.45], [0.65, 0.97, 45.22], [-4.61, 6.75, 45.3], [-1.56, 4.47, 44.18], [-1.54, 8.72, 44.01], [-0.01, 2.41, 42.86], [-4.01, 5.26, 42.87], [2.47, 3.96, 42.86], [1.52, 6.55, 42.86], [-2.47, 7.45, 41.73], [-6.47, 6.03, 41.48], [-0.01, 6.68, 40.35], [-4.01, 9.52, 40.35], [-3.39, 3.85, 40.35], [-0.63, 3.82, 40.35], [-5.55, 7.33, 39.22], [2.45, 5.91, 38.96], [-4.01, 5.25, 37.83], [-0.01, 2.41, 37.83], [-1.53, 6.8, 37.83], [-2.48, 9.39, 37.83], [1.53, 4.6, 36.7], [-2.47, 3.18, 36.44], [-4.01, 9.52, 35.32], [-0.01, 6.68, 35.31], [0.61, 1.01, 35.31], [-4.63, 6.66, 35.32], [-1.55, 4.49, 34.19], [-1.55, 8.75, 33.93], [-0.01, 2.41, 32.8], [-4.01, 5.26, 32.8], [2.47, 3.96, 32.8], [1.52, 6.55, 32.8], [-2.44, 7.47, 31.63], [-6.46, 5.99, 31.43], [0.05, 6.7, 30.38], [-4.03, 9.52, 30.34], [-3.45, 3.87, 30.23], [-0.71, 3.79, 30.25], [-5.66, 7.41, 29.18], [2.38, 5.74, 28.87], [-4.09, 5.66, 27.63], [-0.09, 2.14, 27.86], [-1.59, 6.79, 28.13], [-2.23, 9.41, 27.41], [1.21, 4.35, 26.75]], "relaxed_positions_A": [[-4.01, 5.27, 7.48], [-2.0, 9.63, 6.9], [-2.0, 8.51, 8.99], [-4.0, 7.22, 9.03], [-4.0, 5.67, 11.07], [-2.0, 9.79, 11.03], [-2.0, 8.53, 13.04], [-4.0, 7.24, 13.04], [-4.0, 5.69, 15.04], [-2.0, 9.83, 15.04], [-2.0, 8.53, 17.04], [-4.0, 7.24, 17.04], [-4.0, 5.69, 19.04], [-2.0, 9.83, 19.04], [-2.02, 8.51, 21.04], [-4.02, 7.19, 21.08], [-4.07, 5.65, 23.12], [-2.06, 9.78, 23.05], [-2.05, 8.32, 24.93], [-4.05, 7.0, 25.26], [-4.01, 10.95, 7.48], [1.99, 3.94, 6.9], [-6.0, 8.51, 8.99], [-0.0, 1.53, 9.03], [-4.0, 11.36, 11.07], [2.0, 4.11, 11.03], [-6.0, 8.53, 13.04], [0.0, 1.55, 13.04], [0.0, 0.0, 15.04], [2.0, 4.14, 15.04], [-6.0, 8.53, 17.04], [0.0, 1.55, 17.04], [0.0, 0.0, 19.04], [2.0, 4.14, 19.04], [-5.99, 8.52, 21.02], [0.0, 1.53, 21.09], [3.99, 5.69, 23.14], [2.01, 4.13, 23.0], [-5.93, 8.38, 24.87], [-0.02, 1.55, 25.24], [-0.01, 5.27, 7.48], [-2.0, 3.94, 6.9], [-2.0, 2.82, 8.99], [-0.0, 7.22, 9.03], [0.0, 5.67, 11.07], [-2.0, 4.11, 11.03], [-2.0, 2.84, 13.04], [0.0, 7.24, 13.04], [0.0, 5.69, 15.04], [-2.0, 4.14, 15.04], [-2.0, 2.84, 17.04], [0.0, 7.24, 17.04], [0.0, 5.69, 19.04], [-2.0, 4.14, 19.04], [-1.99, 2.85, 21.01], [0.01, 7.25, 21.05], [0.08, 5.78, 23.13], [-1.95, 4.27, 22.92], [-1.99, 2.59, 24.5], [0.06, 7.28, 25.17], [2.63, 6.19, 49.14], [-3.99, 5.12, 47.51], [0.01, 2.36, 47.57], [-1.63, 6.72, 47.98], [-2.43, 9.4, 48.08], [1.66, 4.66, 47.02], [-2.43, 3.07, 46.47], [-3.93, 9.53, 45.54], [-0.1, 6.57, 45.49], [0.65, 0.95, 45.25], [-4.61, 6.73, 45.33], [-1.55, 4.46, 44.21], [-1.54, 8.71, 44.04], [-0.01, 2.4, 42.89], [-4.01, 5.24, 42.9], [2.47, 3.95, 42.89], [1.52, 6.54, 42.89], [-2.47, 7.44, 41.76], [-6.47, 6.02, 41.51], [-0.01, 6.67, 40.38], [-4.01, 9.51, 40.38], [-3.39, 3.84, 40.38], [-0.63, 3.81, 40.38], [-5.55, 7.32, 39.25], [2.45, 5.89, 38.99], [-4.01, 5.24, 37.86], [-0.01, 2.4, 37.87], [-1.53, 6.79, 37.86], [-2.48, 9.38, 37.86], [1.53, 4.59, 36.73], [-2.47, 3.17, 36.48], [-4.01, 9.51, 35.35], [-0.01, 6.67, 35.35], [0.61, 1.0, 35.35], [-4.63, 6.65, 35.35], [-1.55, 4.47, 34.22], [-1.55, 8.74, 33.96], [-0.01, 2.4, 32.83], [-4.01, 5.24, 32.83], [2.47, 3.95, 32.83], [1.52, 6.54, 32.83], [-2.44, 7.45, 31.67], [-6.47, 5.98, 31.44], [0.04, 6.69, 30.4], [-4.02, 9.5, 30.33], [-3.44, 3.87, 30.25], [-0.69, 3.77, 30.28], [-5.64, 7.37, 29.2], [2.38, 5.73, 28.87], [-4.07, 5.63, 27.62], [-0.07, 2.12, 27.85], [-1.56, 6.75, 28.11], [-2.24, 9.39, 27.44], [1.17, 4.38, 26.76]], "largest_force_eV_per_A": 0.027}, "notes_on_the_results": {"warnings": ["MgTe₂'s bare levels, and so the dipole, are those of its partly filled plane, and may be far from a real surface's. So may the line-up, where the crystals hardly bond."]}, "run_times": ["structure search with the learned potential PET-MAD and D3 (114 atoms): 162 s on 16 vCPUs (Intel Xeon).", "r²SCAN+rVV10 potentials and edges of a bulk crystal in our DFT code, 2 runs (4 to 12 atoms): 5 to 6 s each on 16 vCPUs (AMD EPYC).", "HSE06 band edges of a bulk crystal in our DFT code, 2 runs (4 to 12 atoms): 7 to 18 s each on 16 vCPUs (AMD EPYC).", "r²SCAN+rVV10 relaxation of a slab in our DFT code, 5 runs (54 to 114 atoms): 42 to 235 s each on 16 vCPUs (Intel Xeon).", "r²SCAN+rVV10 single point of a slab in our DFT code, 5 runs (54 to 114 atoms): 28 to 230 s each on 16 vCPUs (Intel Xeon)."]}